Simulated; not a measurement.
{"series": "Adsorption of aromatic rings on β-Si₃N₄(0001) with 6.0 F and 6.0 NH per nm²", "what_changes": "the ring", "about": "These values are gathered from the members' own records, and the series may have further members that aren't given here. A pair of members is compared in the methods that have both. The methods disagree on it if two put it in opposite orders, each by more than any stated margin, and it's otherwise too close to tell if one is within that margin. Signs are counted likewise. A percentage is null where the mean size is within the margin. Agreement between methods doesn't show that they're right.", "quantities": [{"quantity": "adsorption energy, in eV", "methods_and_checks": ["Plane-wave PAW DFT, with one adsorbate in a periodic slab's cell. A learned potential proposed the poses, r²SCAN+rVV10 relaxed the best, and the other functionals took its lowest structure, which they relaxed again on metals and left as it was elsewhere, so another form may be lower in them. Each value is for the lowest structure found in which the adsorbate stays whole, counted from the clean slab and the free adsorbate, and is negative for binding. A member that reacted in every start, or in effect in its lowest structure, is missing. Reactions weren't searched for and no barrier was calculated, so a member with no remark on a lower product may be only metastable too. Members can also differ in their cell, as each one's coverage shows, and unlike surfaces in their slab's thickness and in how fully they're ended."], "members": [{"member": "C6H6", "note": "0.7 per nm²; no bond to the surface; its class is unchecked against measurements", "r²SCAN+rVV10": -0.42, "rev-vdW-DF2": -0.36, "RPBE-D3": -0.41, "HSE06-D3": -0.47, "ωB97M-V": -0.45}, {"member": "pyridine", "note": "0.7 per nm²; no bond to the surface; its class is unchecked against measurements", "r²SCAN+rVV10": -0.5, "rev-vdW-DF2": -0.43, "RPBE-D3": -0.47, "HSE06-D3": -0.52, "ωB97M-V": -0.53}, {"member": "pyrrole", "note": "0.7 per nm²; no bond to the surface; its class is unchecked against measurements", "r²SCAN+rVV10": -0.46, "rev-vdW-DF2": -0.39, "RPBE-D3": -0.41, "HSE06-D3": -0.47, "ωB97M-V": -0.48}, {"member": "thiophene", "note": "0.7 per nm²; hydrogen-bonded; its class is unchecked against measurements", "r²SCAN+rVV10": -0.49, "rev-vdW-DF2": -0.41, "RPBE-D3": -0.44, "HSE06-D3": -0.54, "ωB97M-V": -0.52}, {"member": "imidazole", "note": "0.7 per nm²; no bond to the surface; its class is unchecked against measurements", "r²SCAN+rVV10": -0.59, "rev-vdW-DF2": -0.51, "RPBE-D3": -0.51, "HSE06-D3": -0.58, "ωB97M-V": -0.61}, {"member": "triazole", "note": "0.7 per nm²; hydrogen-bonded; its class is unchecked against measurements", "r²SCAN+rVV10": -0.57, "rev-vdW-DF2": -0.49, "RPBE-D3": -0.49, "HSE06-D3": -0.56, "ωB97M-V": -0.59}, {"member": "benzotriazole", "note": "0.7 per nm²; hydrogen-bonded; its class is unchecked against measurements", "r²SCAN+rVV10": -0.71, "rev-vdW-DF2": -0.62, "RPBE-D3": -0.59, "HSE06-D3": -0.72, "ωB97M-V": -0.73}], "agreement": {"margin": 0.05, "all methods": {"on_each_member's_sign": {"agree": 7, "disagree": 0}, "on_each_pair's_order": {"agree": 10, "disagree": 0, "too_close_to_tell": 11}}, "rev-vdW-DF2 against r²SCAN+rVV10": {"on_each_member's_sign": {"agree": 7, "disagree": 0}, "on_each_pair's_order": {"agree": 15, "disagree": 0, "too_close_to_tell": 6}, "mean_difference": 0.0757, "mean_absolute_difference_as_percent_of_the_mean_size": 14.2, "mean_absolute_difference_in_changes_between_members_as_percent_of_their_mean_size": 9.9}, "RPBE-D3 against r²SCAN+rVV10": {"on_each_member's_sign": {"agree": 7, "disagree": 0}, "on_each_pair's_order": {"agree": 12, "disagree": 0, "too_close_to_tell": 9}, "mean_difference": 0.06, "mean_absolute_difference_as_percent_of_the_mean_size": 11.2, "mean_absolute_difference_in_changes_between_members_as_percent_of_their_mean_size": 38.0}, "HSE06-D3 against r²SCAN+rVV10": {"on_each_member's_sign": {"agree": 7, "disagree": 0}, "on_each_pair's_order": {"agree": 12, "disagree": 0, "too_close_to_tell": 9}, "mean_difference": -0.0171, "mean_absolute_difference_as_percent_of_the_mean_size": 4.3, "mean_absolute_difference_in_changes_between_members_as_percent_of_their_mean_size": 25.6}, "ωB97M-V against r²SCAN+rVV10": {"on_each_member's_sign": {"agree": 7, "disagree": 0}, "on_each_pair's_order": {"agree": 16, "disagree": 0, "too_close_to_tell": 5}, "mean_difference": -0.0243, "mean_absolute_difference_as_percent_of_the_mean_size": 4.5, "mean_absolute_difference_in_changes_between_members_as_percent_of_their_mean_size": 5.0}}}]}